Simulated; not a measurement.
{"property": "how strain changes a point defect's energies", "host": "monoclinic ZrO2", "formula": "ZrO2", "defect": "Mo on a site of Zr", "symbol": "Mo_Zr", "method": "Plane-wave PAW DFT, in a supercell of 144 sites with one k-point away from Γ, Gaussian smearing of 0.01 eV and no symmetry, at 0 K and without vibrations, dispersion or spin–orbit coupling. Each charge starts from its own lowest site, structure and spin, which a search of many sites, rebonded shapes and random moves had found in r²SCAN and HSE06, without strain. HSE06 relaxed the atoms to 0.005 eV/Å without strain, and to 0.01 at each strain of the series. DD-r²SCAN and r²SCAN each moved the atoms again, without strain. Each method has its own lattice and elastic constants, and its cutoff's middle is 510 eV in HSE06, 570 eV in DD-r²SCAN and 570 eV in r²SCAN. DD-r²SCAN is a dielectric-dependent global hybrid on r²SCAN, whose 20.6% of exact exchange is the inverse of r²SCAN's optical permittivity. Each relaxed cell was searched for lower electronic states, with an open shell's net spin held. A strained one starts from the unstrained structure and magnetic order, so another form may come lower under strain. Dipoles come from the stress less the perfect supercell's, averaged over the defect's own symmetry. Charged formation energies have Kumagai and Oba's correction, with r²SCAN's static permittivity and its slope in the strain. Their dipoles take the band edge's own slope, in place of the program's estimated offset.", "known_error": "Against measurements, and as a share of their mean size, HSE06 missed the volumes of 12 dopants in Si, Ge, GaAs and diamond by 20% on average, the pressure shifts of 16 levels in Si, Ge, GaAs and InP by 19%, and the traceless dipoles of 6 defects in Si and diamond by 26%, with every clear sign right. Most of those levels' shifts are largely the band's own. No other host was checked, and so no oxide or nitride.", "definitions": "Strain and stress are positive in tension. The conventional cell's a lies along x and its b in the plane of x and y, and tensors are listed as xx, yy, zz, yz, xz and xy. The elastic dipole is minus the formation energy's slope in the strain, with the atoms' chemical potentials fixed. The relaxation volume is that energy's slope in the pressure, where 1 Å³ is 6.24 meV/GPa. It's the crystal's change of volume at a fixed number of sites. An atom's listed neighbours are only its nearest, and may leave out bonds that are over about a tenth longer. A charged defect's values depend on where its electrons go, and have the Fermi level tied to the valence band's top unless they name the conduction band. Where a strain splits either edge, dipoles and slopes take its mean, while the series takes the highest valence state and the lowest conduction one. Under biaxial strain the crystal is a film on the named plane with a free face, and under uniaxial stress a bar along the named direction with free sides, both by linear elasticity. The values hold only for the printed form and its copies under the host's symmetry. Any form on an unlike site or along an unlike bond wasn't strained, though it can lie close in energy and have slopes of the other sign.", "notes": ["By the search it can also take the charge -1, at which it wasn't strained.", "All the methods share a supercell and k-point that needn't have the host's symmetry. Where an unpaired electron has nearly equal orbitals to choose from, that can pick one or turn the dipole."], "host_crystal": {"space_group": "P2_1/c", "a_b_c_Å": {"HSE06": [5.15, 5.197, 5.323], "DD-r²SCAN": [5.135, 5.199, 5.305], "r²SCAN": [5.153, 5.225, 5.33]}, "β_in_HSE06_degrees": 99.6, "volume_per_atom_Å3": {"HSE06": 11.71, "DD-r²SCAN": 11.65, "r²SCAN": 11.8}, "bulk_modulus_GPa": {"HSE06": 203, "DD-r²SCAN": 185, "r²SCAN": 176}, "elastic_constants_in_HSE06_GPa": {"C11": 344, "C12": 177, "C13": 107, "C15": 45, "C22": 393, "C23": 170, "C25": -6, "C33": 293, "C35": 1, "C44": 87, "C46": -10, "C55": 92, "C66": 130}, "band_gap_eV": {"HSE06": 5.3, "DD-r²SCAN": 6.02, "r²SCAN": 4.15}, "gap_under_pressure_meV_per_GPa": {"HSE06": -3.6, "DD-r²SCAN": 1.9, "r²SCAN": 0.8}, "dipole_to_add_per_unit_charge_for_the_conduction_band_in_HSE06_eV": [0.1, 3.7, -3.5, 0.0, -2.1, 0.0]}, "states": [{"charge": 2, "net_spin_μB": 0, "structure_in_HSE06": {"point_group_within_0.1_Å": "1", "in_words": "One Mo has 5 O at 1.81 to 2.03 Å and 2 O at 2.20 to 2.30 Å, and lies on a site of Zr, which in the perfect crystal has 7 neighbours at a mean 2.15 Å.", "nearest_atoms_Å": ["Mo 0.00 0.00 0.00", "O -1.08 1.30 0.63", "O -1.48 -1.08 -0.29", "O 0.64 -1.35 1.22", "O 1.48 0.97 -0.87", "O -0.66 0.57 -1.83", "O 1.11 1.00 1.61", "O 1.12 -1.57 -1.25"]}, "Bader_charges_and_volumes_in_HSE06": "Mo +2.94 e and 8.6 Å³; the perfect host's O -1.36 e and 12.7 Å³; the perfect host's Zr +2.73 e and 9.8 Å³", "elastic_dipole_eV": {"HSE06": [-11.8, -5.2, 0.7, 1.7, 0.7, 1.5], "DD-r²SCAN": [-13.5, -5.9, -2.4, 1.5, 1.0, 1.6], "r²SCAN": [-12.2, -4.9, -2.1, 1.5, 0.8, 1.5]}, "relaxation_volume_Å3": {"HSE06": -4.1, "DD-r²SCAN": -6.5, "r²SCAN": -6.1}, "relaxation_volume_with_the_Fermi_level_at_the_conduction_band_Å3": {"HSE06": -5.3, "DD-r²SCAN": -5.9, "r²SCAN": -5.9}, "slopes_of_the_formation_energy": {"meV_per_%_of_biaxial_strain": {"(0 0 1)": {"HSE06": 180, "DD-r²SCAN": 173, "r²SCAN": 154}}, "meV_per_%_of_strain_under_uniaxial_stress": {"[1 0 0]": {"HSE06": 102, "DD-r²SCAN": 115, "r²SCAN": 105}}}}, {"charge": 1, "net_spin_μB": 1, "structure_in_HSE06": {"point_group_within_0.04_Å": "1", "in_words": "One Mo has 7 O at 1.88 to 2.28 Å, and lies on a site of Zr, which in the perfect crystal has 7 neighbours at a mean 2.15 Å. The largest moments, in μB, are 0.81 on Mo.", "nearest_atoms_Å": ["Mo 0.00 0.00 0.00", "O -1.09 -1.36 0.70", "O -1.52 1.16 -0.27", "O -0.69 -0.60 -1.79", "O 1.52 -1.01 -0.91", "O 0.62 1.47 1.33", "O 1.12 -0.96 1.61", "O 1.12 1.58 -1.21"]}, "Bader_charges_and_volumes_in_HSE06": "Mo +2.67 e and 9.5 Å³", "elastic_dipole_eV": {"HSE06": [-9.9, -6.8, -2.9, -0.8, -0.5, -1.4], "DD-r²SCAN": [-10.4, -7.2, -3.8, -0.7, -0.6, -1.5], "r²SCAN": [-9.4, -6.3, -3.3, -0.6, -0.6, -1.4]}, "relaxation_volume_Å3": {"HSE06": -4.8, "DD-r²SCAN": -5.6, "r²SCAN": -5.3}, "relaxation_volume_with_the_Fermi_level_at_the_conduction_band_Å3": {"HSE06": -5.4, "DD-r²SCAN": -5.3, "r²SCAN": -5.2}, "slopes_of_the_formation_energy": {"meV_per_%_of_biaxial_strain": {"(0 0 1)": {"HSE06": 137, "DD-r²SCAN": 136, "r²SCAN": 122}}, "meV_per_%_of_strain_under_uniaxial_stress": {"[1 0 0]": {"HSE06": 65, "DD-r²SCAN": 69, "r²SCAN": 63}}}}, {"charge": 0, "net_spin_μB": 2, "structure_in_HSE06": {"point_group_within_0.04_Å": "1", "in_words": "One Mo has 7 O at 2.01 to 2.19 Å, and lies on a site of Zr, which in the perfect crystal has 7 neighbours at a mean 2.15 Å. The largest moments, in μB, are 1.61 on Mo.", "nearest_atoms_Å": ["Mo 0.00 0.00 0.00", "O -1.67 1.10 -0.24", "O -1.22 -1.45 0.77", "O -0.77 -0.69 -1.77", "O 1.55 -1.10 -0.94", "O 0.62 1.47 1.44", "O 1.09 -1.01 1.61", "O 1.06 1.53 -1.16"]}, "Bader_charges_and_volumes_in_HSE06": "Mo +2.37 e and 10.7 Å³", "elastic_dipole_eV": {"HSE06": [-4.7, -5.6, -4.9, 0.7, -1.3, -0.4], "DD-r²SCAN": [-4.4, -5.7, -4.4, 0.7, -1.5, -0.3], "r²SCAN": [-4.2, -5.3, -4.2, 0.7, -1.5, -0.3]}, "relaxation_volume_Å3": {"HSE06": -3.7, "DD-r²SCAN": -3.4, "r²SCAN": -3.4}, "slopes_of_the_formation_energy": {"meV_per_%_of_biaxial_strain": {"(0 0 1)": {"HSE06": 50, "DD-r²SCAN": 51, "r²SCAN": 47}}, "meV_per_%_of_strain_under_uniaxial_stress": {"[1 0 0]": {"HSE06": 11, "DD-r²SCAN": 9, "r²SCAN": 9}}}}], "levels": [{"transition": "(+2/+1)", "above_the_valence_band_eV": {"HSE06": 2.1, "DD-r²SCAN": 2.36, "r²SCAN": 1.61}, "growth_of_its_distance_from_the_valence_band_meV_per_GPa": {"HSE06": -4, "DD-r²SCAN": 5, "r²SCAN": 5}, "growth_of_its_distance_from_the_conduction_band_meV_per_GPa": {"HSE06": 1, "DD-r²SCAN": -3, "r²SCAN": -4}}, {"transition": "(+1/0)", "above_the_valence_band_eV": {"HSE06": 2.69, "DD-r²SCAN": 2.92, "r²SCAN": 2.11}, "growth_of_its_distance_from_the_valence_band_meV_per_GPa": {"HSE06": 7, "DD-r²SCAN": 14, "r²SCAN": 12}, "growth_of_its_distance_from_the_conduction_band_meV_per_GPa": {"HSE06": -11, "DD-r²SCAN": -12, "r²SCAN": -11}}], "agreement_of_the_methods": "Each of the defect's volumes and slopes has 3 methods. Of the 15 that aren't close to zero, they differ on the sign of 2 (the shift of (+2/+1) from the valence band and the shift of (+2/+1) from the conduction band), and their range is a median 11% of the largest size. They differ on the order of the charges' volumes.", "series_in_HSE06": {"hydrostatic_pressure": {"volume_change_%": [-1.5, 0.0, 1.5], "pressure_GPa": [2.91, 0.0, -3.05], "band_gap_eV": [5.294, 5.296, 5.311], "charge_+2": {"change_in_formation_energy_meV": [-100, 0, 51], "the_same_at_the_conduction_band_meV": [-105, 0, 81], "mean_distance_from_Mo_to_its_4_nearest_O_Å": [1.896, 1.89, 1.884]}, "charge_+1": {"change_in_formation_energy_meV": [-97, 0, 83], "the_same_at_the_conduction_band_meV": [-99, 0, 98], "mean_distance_from_Mo_to_its_5_nearest_O_Å": [1.987, 1.988, 1.99]}, "charge_0": {"change_in_formation_energy_meV": [-66, 0, 72], "mean_distance_from_Mo_to_its_7_nearest_O_Å": [2.099, 2.108, 2.117]}, "(+2/+1)_above_the_valence_band_eV": [2.102, 2.099, 2.131], "(+1/0)_above_the_valence_band_eV": [2.718, 2.686, 2.675]}, "biaxial_strain_on_(0 0 1)": {"strain_%": [-2.0, -1.0, 0.0, 1.0, 2.0], "stress_GPa": [-8.19, -4.09, 0.0, 3.97, 7.74], "volume_change_per_unit_strain": 1.05, "band_gap_eV": [5.553, 5.396, 5.296, 5.226, 5.17], "rise_of_the_valence_top_beyond_its_mean_slope_meV": [-42, -12, 0, -10, -36], "charge_+2": {"change_in_formation_energy_meV": [-488, -214, 0, 146, 232], "the_same_at_the_conduction_band_meV": [25, -14, 0, 6, -20], "mean_distance_from_Mo_to_its_4_nearest_O_Å": [1.869, 1.881, 1.89, 1.898, 1.903]}, "charge_+1": {"change_in_formation_energy_meV": [-332, -154, 0, 122, 215], "the_same_at_the_conduction_band_meV": [-75, -54, 0, 51, 89], "mean_distance_from_Mo_to_its_5_nearest_O_Å": [1.971, 1.98, 1.988, 1.995, 2.001]}, "charge_0": {"change_in_formation_energy_meV": [-117, -54, 0, 46, 85], "mean_distance_from_Mo_to_its_7_nearest_O_Å": [2.095, 2.101, 2.108, 2.115, 2.123]}, "(+2/+1)_above_the_valence_band_eV": [2.256, 2.159, 2.099, 2.074, 2.082], "(+1/0)_above_the_valence_band_eV": [2.901, 2.786, 2.686, 2.611, 2.556]}, "uniaxial_stress_along_[1 0 0]": {"strain_%": [-1.0, 0.0, 1.0], "stress_GPa": [-2.3, 0.0, 2.43], "volume_change_per_unit_strain": 0.47, "band_gap_eV": [5.296, 5.296, 5.285], "charge_+2": {"change_in_formation_energy_meV": [-100, 0, 94], "the_same_at_the_conduction_band_meV": [-101, 0, 72], "mean_distance_from_Mo_to_its_4_nearest_O_Å": [1.889, 1.89, 1.892]}, "charge_+1": {"change_in_formation_energy_meV": [-64, 0, 62], "the_same_at_the_conduction_band_meV": [-64, 0, 51], "mean_distance_from_Mo_to_its_5_nearest_O_Å": [1.987, 1.988, 1.99]}, "charge_0": {"change_in_formation_energy_meV": [-10, 0, 12], "mean_distance_from_Mo_to_its_7_nearest_O_Å": [2.106, 2.108, 2.11]}, "(+2/+1)_above_the_valence_band_eV": [2.136, 2.099, 2.068], "(+1/0)_above_the_valence_band_eV": [2.74, 2.686, 2.636]}}, "run_times": ["HSE06 relaxation and search for lower states of the perfect supercell, in the DFT code (144 atoms): 37 s on one H200.", "HSE06 relaxation and search for lower states, in the DFT code, 3 runs (144 atoms): 855 to 1,797 s each on 16 vCPUs (AMD EPYC, Intel Xeon).", "HSE06 relaxations and searches for lower states under strain of the perfect supercell, in the DFT code, 2 runs (144 atoms): 54 to 107 s each on one H100.", "HSE06 relaxations and searches for lower states under strain of the perfect supercell, in the DFT code (144 atoms): 51 s on one H200.", "HSE06 relaxations and searches for lower states under strain, in the DFT code (144 atoms): 217 s on one H100.", "HSE06 relaxations and searches for lower states under strain, in the DFT code, 2 runs (144 atoms): 13,028 to 15,160 s each on 16 vCPUs (Intel Xeon, Intel Xeon Platinum 8488C).", "DD-r²SCAN relaxation and search for lower states of the perfect supercell, in the DFT code (144 atoms): 49 s on one H200.", "DD-r²SCAN relaxation and search for lower states, in the DFT code, 3 runs (144 atoms): 41 to 59 s each on one H100.", "r²SCAN relaxation and search for lower states of the perfect supercell, in the DFT code (144 atoms): 147 s on 8 vCPUs (AMD EPYC).", "r²SCAN relaxation and search for lower states, in the DFT code, 3 runs (144 atoms): 329 to 1,171 s each on 8 vCPUs (Intel Xeon)."]}